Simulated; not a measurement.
{"reaction": "Ir(hfac)(CO)2 + HI → IrI(CO)2 + Hhfac", "what": "Protolysis in the gas: the I of HI takes the place of hfac on Ir, and that leaves with its H.", "abbreviations": {"Hhfac": "hexafluoroacetylacetone (enol), C5H2O2F6", "hfac": "hexafluoroacetylacetonate, C5HO2F6"}, "about": "One reaction of two uncharged molecules in the gas. The first is a precursor for atomic layer or chemical vapour deposition, a fragment of one or the product of its earlier exchanges, and the other a co-reactant, etchant, by-product or radical that it may meet. Such reactions run where doses overlap, and are only analogues of those on a surface. The reaction was listed by rule, so the same pair may react faster in another way, and its molecules may never have been made. Each is taken as a monomer, though some, such as BH3 and many of Al's, dimerise. Formulas show which atoms are joined, and no multiple bonds.", "method": {"program": "PySCF 2.15.1, in Gaussian basis sets with density fitting. Elements beyond Kr have scalar-relativistic core potentials, and lighter ones no relativity.", "search": "The learned potential OrbMol-v2 searched each molecule's shapes, conformers and spins. It sought the path from random guesses with the bonds half made, and by drawing the free molecules together, and followed each saddle down on both sides. Isomers of one complex are taken to interconvert freely.", "structures": "The lowest few forms of each molecule and the lowest path's saddles were relaxed in ωB97X-D3(BJ), in def2-TZVP with def2-SVP on C and H. So were that path's intermediates, and the reactants' complex and the deepest one where the potential binds them by over 34 kJ/mol, in one whole spin. That functional also gave the harmonic vibrations (by finite differences), the dipoles, the Mayer bond orders and the Hirshfeld charges, whose free atoms are spherical, spin-restricted Hartree–Fock ones.", "energies": "Single points on those structures in def2-TZVPD, with no counterpoise correction. ωB97M-V is the main method, and each molecule has the spin that is lowest in it. Open shells are unrestricted, and so is a singlet saddle, pair's complex or molecule with a partly filled d shell, where ωB97X-D3(BJ) finds that lower. Those states were tested for stability only in that functional, from which the others start. The d⁰ molecules of Cr, Ru and Os were tested too, unless a doubt says otherwise, but are taken as open shells only where all four functionals prefer that by 8 kJ/mol or more, since exact exchange favours it. Other singlet molecules are restricted and untested. r²SCAN has no exact exchange, and usually puts barriers too low. Spin–orbit coupling is left out, but for the levels of free O, OH and halogen atoms, which are from separate first-order PBE0 runs in our DFT code.", "thermal_terms": "Ideal gases at 1 bar, of rigid rotors with unscaled harmonic vibrations, each in one conformer. The entropy of modes under about 100 cm⁻¹ is damped by Grimme's formula. All the methods share these terms.", "rates": "Transition-state theory from the free reactants over each saddle, with Eckart's tunnelling. That is in series with their meeting, as hard spheres 5 Å across, and with the products' parting, by detailed balance with such a meeting (or for a single product, with its falling apart at kT/h). They're forward rates, in the limit of high pressure, with any complex in a steady state. An error of 10 kJ/mol changes one eightfold at 300 °C. The shared entropies' error can be tenfold too, and isn't in the spread."}, "known_errors": ["Against measurements on small molecules, ωB97M-V missed three of our five marks. Its reaction enthalpies are off by 7 kJ/mol on average (8%) in 27 cases with no transition metal, which passed, and by 20 (24%) in 14 with one, which missed. Its 16 rates of abstraction are off threefold on average, which passed. Its 12 other rates are off twentyfold, and their changes between like cases by 106%, which missed. The worst are its only two of transition metals: Ti(NMe2)4 with NH3 is ten million times too slow, for no known reason, and Fe(CO)4 with H2, which changes spin, 20,000 times too fast. Its 20 activation energies are off by 7 kJ/mol (42%), which missed. In that order CCSD(T), which lacks that Ti case, is off by 6%, 16%, elevenfold, eightfold and 21%. Four more cases have no calculated rate. Nearly all the rates are of silanes and germanes, and none is of Mo, W, Ru, Rh or Ir, nor of an exchange between centres, a silylation, an addition to an oxo or a transfer of O.", "In 47 random cases with a rate, most of them small, a separate search from other random starts gave one over ten times higher in 1 (2%), by 300,000 times, and over ten times lower in 2.", "DFT refines only the potential's lowest saddle for a stage, unless that fails. "], "molecules": {"Ir(hfac)(CO)2": {"spin": "singlet", "reacting_bonds": ["Ir–O 2.05 Å, order 0.44; summed over that group's 2 donor atoms, 0.88"], "charges_e": ["Ir +0.10"], "dipole_D": 0.32, "symmetry_number": 2}, "HI": {"spin": "singlet", "reacting_bonds": ["H–I 1.61 Å, order 0.99"], "dipole_D": 0.51, "symmetry_number": 1}, "IrI(CO)2": {"spin": "singlet", "reacting_bonds": ["Ir–I 2.52 Å, order 1.04"], "charges_e": ["Ir +0.05"], "dipole_D": 1.13, "symmetry_number": 1}, "Hhfac": {"spin": "singlet", "reacting_bonds": ["H–O 0.99 Å, order 0.88"], "dipole_D": 0.63, "symmetry_number": 1}}, "reaction_enthalpy_at_298_K_kJ_mol": {"ωB97M-V": 70.8, "PW6B95-D3(BJ)": 62.3, "PBE0-D3(BJ)": 56.5, "r²SCAN-D4": 66.9, "range": "14.3 kJ/mol, 22% of their mean size", "signs": "agree"}, "of_which_zero_point_kJ_mol": 11.8, "reaction_entropy_at_298_K_J_mol_K": 60.4, "ωB97M-V_reaction_free_energy_at_1_bar_kJ_mol": {"100 °C": 48.0, "200 °C": 41.7, "300 °C": 35.6, "400 °C": 29.6}, "paths": [{"whole_spin": "singlet", "tries": 216, "path": "The lowest found. A lower one may exist.", "stages": [{"saddle_between": "the reactants' complex and an intermediate that of the reacting bonds has only the old Ir–O and the new Ir–I, by descents on the potential, whose saddle is like this one", "imaginary_mode_cm-1": "189i", "enthalpy_over_the_free_reactants_at_298_K_kJ_mol": {"ωB97M-V": 30.8, "PW6B95-D3(BJ)": 28.5, "PBE0-D3(BJ)": 17.3, "r²SCAN-D4": 9.0, "range": "21.8 kJ/mol, 102% of their mean size", "signs": "agree"}, "of_which_zero_point_kJ_mol": 2.6, "entropy_at_298_K_J_mol_K": -155.4, "parting": ["Ir–O 2.06 Å, order 0.43; summed over that group's 2 donor atoms, 0.75", "H–I 1.88 Å, order 0.55"], "forming": ["Ir–I 2.93 Å, order 0.43", "H–O 2.66 Å, order 0.00"], "other_bonds_between_the_two": ["Ir–H 1.69 Å, order 0.45"], "charge_on_the_first_reactants_atoms_e": 0.11, "structure_Å": "Ir 0.00 0.00 0.00; C 1.01 0.50 -1.48; O 1.64 0.79 -2.39; C -0.87 1.66 0.01; O -1.41 2.66 0.05; O 0.99 -1.81 0.03; C 1.11 -2.56 1.04; C 0.73 -2.34 2.36; H 0.92 -3.13 3.09; C 0.19 -1.12 2.81; O -0.12 -0.11 2.14; C -0.06 -0.94 4.33; F -1.35 -0.65 4.55; F 0.69 0.08 4.79; F 0.25 -2.03 5.04; C 1.81 -3.89 0.68; F 1.17 -4.49 -0.33; F 1.86 -4.74 1.71; F 3.07 -3.63 0.29; I -2.48 -1.56 0.18; H -1.23 -0.69 -0.92"}, {"saddle_between": "an intermediate that of the reacting bonds has only the old Ir–O and the new Ir–I and the products' complex, by descents on the potential, whose saddle is like this one", "imaginary_mode_cm-1": "47i", "enthalpy_over_the_free_reactants_at_298_K_kJ_mol": {"ωB97M-V": 20.7, "PW6B95-D3(BJ)": 24.7, "PBE0-D3(BJ)": 16.7, "r²SCAN-D4": 15.7, "range": "9.0 kJ/mol, 46% of their mean size", "signs": "agree"}, "of_which_zero_point_kJ_mol": 5.2, "entropy_at_298_K_J_mol_K": -145.6, "parting": ["Ir–O 2.02 Å, order 0.45; summed over that group's 2 donor atoms, 0.50", "H–I 3.12 Å, order 0.05"], "forming": ["Ir–I 2.59 Å, order 0.83", "H–O 1.88 Å, order 0.03"], "other_bonds_between_the_two": ["Ir–H 1.53 Å, order 0.89", "C–I 4.51 Å, order 0.13"], "charge_on_the_first_reactants_atoms_e": 0.1, "structure_Å": "Ir 0.00 0.00 0.00; C -0.28 0.51 -1.78; O -0.45 0.80 -2.87; C 1.37 1.30 0.36; O 2.19 2.05 0.57; O 2.16 -2.20 0.44; C 1.72 -3.01 1.24; C 0.76 -2.80 2.30; H 0.57 -3.65 2.95; C 0.10 -1.64 2.57; O 0.11 -0.50 1.96; C -0.80 -1.57 3.82; F -2.05 -1.23 3.48; F -0.34 -0.64 4.67; F -0.86 -2.74 4.49; C 2.27 -4.46 1.15; F 1.26 -5.33 0.93; F 2.86 -4.81 2.31; F 3.15 -4.60 0.17; I -1.86 -1.76 -0.36; H 1.14 -0.91 -0.48"}], "lowest_complexes_found": [{"what": "an intermediate that of the reacting bonds has only the old Ir–O and the new Ir–I", "enthalpy_over_the_free_reactants_at_298_K_kJ_mol": {"ωB97M-V": -73.9, "PW6B95-D3(BJ)": -61.5, "PBE0-D3(BJ)": -70.2, "r²SCAN-D4": -74.0, "range": "12.5 kJ/mol, 18% of their mean size", "signs": "agree"}, "entropy_at_298_K_J_mol_K": -150.1, "parting": ["Ir–O 2.07 Å, order 0.43; summed over that group's 2 donor atoms, 0.68", "H–I 2.98 Å, order 0.04"], "forming": ["Ir–I 2.62 Å, order 0.79", "H–O 2.56 Å, order 0.00"], "other_bonds_between_the_two": ["Ir–H 1.56 Å, order 0.87", "C–I 4.54 Å, order 0.13"], "charge_on_the_first_reactants_atoms_e": 0.21}]}], "rates": {"°C": [100, 200, 300, 400], "log10_rate_constant_cm3_per_molecule_and_s": {"ωB97M-V": [-18.9, -17.9, -17.2, -16.7], "PW6B95-D3(BJ)": [-18.6, -17.7, -17.0, -16.6], "PBE0-D3(BJ)": [-17.1, -16.5, -16.1, -15.7], "r²SCAN-D4": [-16.5, -15.9, -15.6, -15.3], "range": [2.4, 2.0, 1.6, 1.4]}, "ωB97M-V_log10_chance_per_collision": [-9.3, -8.3, -7.6, -7.2], "ωB97M-V_limited_at_300_°C_by": "a saddle", "ωB97M-V_tunnelling_factor_at_the_highest_saddle": [1.0, 1.0, 1.0, 1.0]}, "doubts": ["Some of these results are doubtful; see the notes after them."], "notes_on_the_results": {"doubts": ["Only one of the two searches found the lowest saddle, and it found no other near it. So this pair's saddles are easily missed, and a far lower one may exist."]}, "run_times": ["search over shapes, conformers and spins, with the learned potential OrbMol-v2, 4 runs (2 to 19 atoms): 7 to 81 s each on 4 vCPUs (AMD EPYC, Intel Xeon).", "ωB97X-D3(BJ) relaxations and vibrations, and single points in four functionals, in PySCF (19 atoms): 2,594 s on 32 vCPUs (AMD EPYC).", "ωB97X-D3(BJ) relaxations and vibrations, and single points in four functionals, in PySCF (2 atoms): 11 s on 4 vCPUs (AMD EPYC).", "ωB97X-D3(BJ) relaxations and vibrations, and single points in four functionals, in PySCF, 2 runs (6 to 15 atoms): 933 to 2,070 s each on 16 vCPUs (AMD EPYC, Intel Xeon).", "search for a reaction's path, with the learned potential OrbMol-v2, 2 runs (21 atoms): 592 to 1,691 s each on 16 vCPUs (AMD EPYC).", "ωB97X-D3(BJ) saddle search and vibrations, and single points in four functionals, in PySCF, 2 runs (21 atoms): 3,082 to 3,572 s each on 32 vCPUs (AMD EPYC).", "ωB97X-D3(BJ) relaxation of a complex, its vibrations, and single points in four functionals, in PySCF (21 atoms): 3,454 s on 32 vCPUs (AMD EPYC)."]}